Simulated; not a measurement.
{"property": "nucleation of a metal on a surface: a small cluster, flat against heaped", "metal": "Ir", "atoms": 2, "substrate": "bare α-Al₂O₃(0001)", "series": ["Ir clusters on bare α-Al₂O₃(0001), by the number of atoms", "Clusters of 2 atoms on bare α-Al₂O₃(0001), by the metal", "Clusters of 2 Ir atoms, by the substrate"], "slab": "The slab was cut from the bulk crystal, with 4 Al–O₃–Al layers, of which the lowest is held. Its back is bare and relaxed. Its cell has 140 atoms.", "method": "Plane-wave PAW DFT, with a dipole correction, a 2×2 k-mesh and 0.03 eV of Gaussian smearing, from which the energies are extrapolated to none. r²SCAN+rVV10 (cutoff 570 eV) chose the structures. PBEsol (510 eV) and rev-vdW-DF2 (510 eV) relaxed those again wherever they give a value, with no wider search. All are on r²SCAN+rVV10's lattice. HSE06+D3(BJ) (510 eV) gives single points on r²SCAN+rVV10's structures. In the DFT code each final energy had a search for lower electronic states with collinear spins, which doesn't try every magnetic order. There is no spin–orbit, zero-point or thermal term, and no vibrations were calculated. The free atom is in each method's lowest state, which needn't be the real atom's.", "search": "The learned potentials PET-MAD-S v1.6.0 and PET-OMat-S v1.0.0 (with D3) and a third one relaxed 350 random, grown and altered starts, and any that split or came within 4.3 Å of its periodic image was dropped. r²SCAN+rVV10 at 450 eV on a 1×1 k-mesh shifted off Γ began to relax 16 of their low structures, and went on with 8, of which 2 had the full settings. A potential also chose some of the relaxations' steps, but every structure here ends on DFT's own forces (at most 0.06 eV/Å, or 0.08 in the other relaxed methods).", "definitions": "A cluster is heaped if an atom sits on top of others, or stands over 1.2 Å above one and clearly further from the slab, so an upright one counts. Any other is called flat, and can be tilted, puckered or even three-dimensional. Either may be a saddle. One under which a bond of the slab has parted counts apart, as reacted. Reactions, alloying and defects weren't searched for. But for their difference, the energies are of the lower of flat and heaped, and a positive binding is a gain.", "known_errors": "This method missed our own marks against measurements. In r²SCAN+rVV10, dimers' binding on metals had a median error of 47% (0.09 eV; always guessing the measured median gives 34%), too strong in 6 of 14, with the right sign in 10 of 11 changes over 0.1 eV. Lone atoms' binding, nearly all on metals, had a median error of 26% (0.53 eV; always guessing the measured median gives 15%), too strong in 21 of 26, with the right sign in 48 of 62 changes over 0.1 eV. Whether the flat cluster of six is the lower gave the observed wetting in 50 of 59 pairs, and wrongly said 'wets' in 9 and 'does not wet' in 0, while guessing that metals alone are wetted gets 50. No nitride, silica or passivated face was among these. A search of twice the effort from another seed, on 25 random pairs of this sort, ended over 0.1 eV lower for 8 of 129 structures and as much higher for 1 (by at most 1.2 eV, or 11% of that one's binding against free atoms). It found 6 forms that the first hadn't, and missed 3. With a denser mesh (and a metal one layer thicker) or a wider sheet, the binding per atom of 12 clusters of four against free atoms moved by at most 0.09 eV (2%). Heaped less flat moved by at most 0.11 eV (10% of its mean size), but for one case whose new search missed the lowest heap, by 2.0 eV.", "note": "Its flat form's atoms differ in height by 1.3 Å, so that form isn't a level layer.", "energies_eV": {"heaped less flat, for the whole cluster (positive if flat is lower)": {"r²SCAN+rVV10": 0.85, "PBEsol": 0.73, "rev-vdW-DF2": 0.66, "HSE06+D3(BJ)": 0.8}, "binding per atom, against lone adatoms": {"r²SCAN+rVV10": 1.59, "PBEsol": 1.77, "rev-vdW-DF2": 1.63, "HSE06+D3(BJ)": 1.4}, "binding of the last atom, against a lone adatom": {"r²SCAN+rVV10": 3.17, "PBEsol": 3.53, "rev-vdW-DF2": 3.26, "HSE06+D3(BJ)": 2.81}, "energy per atom over the bulk metal": {"r²SCAN+rVV10": 3.79, "PBEsol": 4.09, "rev-vdW-DF2": 3.73}, "binding per atom, against free atoms": {"r²SCAN+rVV10": 3.79, "PBEsol": 4.29, "rev-vdW-DF2": 3.97, "HSE06+D3(BJ)": 3.44}}, "agreement_on_the_sign": {"heaped less flat, for the whole cluster (positive if flat is lower)": "all 4 methods agree", "binding per atom, against lone adatoms": "all 4 methods agree"}, "changes_of_form": ["Of the heaped structures that r²SCAN+rVV10 followed, 3 became flat. So the one that is given may be barely stable, or a saddle."], "structures_in_r²SCAN+rVV10": {"surface_cell_ang": [[12.58, 0.0], [-6.29, 10.89]], "flat": {"shape": "a line", "raised_atoms": 0, "distances_between_neighbours_ang": [2.3], "each_atom's_nearest_in_the_slab_ang": ["Al 2.54", "O 2.10, O 2.21"], "heights_over_the_clean_slab's_highest_atom_but_H_ang": [2.8, 1.49], "largest_move_of_a_slab_atom_but_H_ang": 0.47, "bader_charge_e": -0.25, "atoms'_Hirshfeld_moments_muB": [1.9, 1.8], "moment_of_the_cell_muB": 4.0, "highest_filled_and_lowest_empty_level_on_the_mesh_from_the_vacuum_eV": [-5.12, -4.24], "binding_within_the_cluster_lifted_off_and_frozen_eV": 3.95, "binding_of_that_frozen_cluster_to_the_slab_eV": 3.63, "distance_to_its_periodic_image_ang": 10.8, "atoms_from_its_middle_ang": ["Ir -0.60 0.73 0.66", "Ir 0.60 -0.73 -0.66"], "nearest_slab_atoms_ang": ["O 1.64 -1.49 -2.31", "O -0.03 0.46 -2.41", "O -0.88 -1.91 -2.30", "Al -1.54 1.09 -1.67", "Al 2.94 -0.41 -1.77", "Al 0.22 -0.97 -3.63", "O 2.66 1.17 -2.34"]}, "heaped": {"shape": "a line", "raised_atoms": 1, "distances_between_neighbours_ang": [2.24], "each_atom's_nearest_in_the_slab_ang": ["Al 3.81", "O 2.12, O 2.27, Al 2.42"], "heights_over_the_clean_slab's_highest_atom_but_H_ang": [3.8, 1.62], "largest_move_of_a_slab_atom_but_H_ang": 0.41, "bader_charge_e": -0.22, "atoms'_Hirshfeld_moments_muB": [1.6, 0.4], "moment_of_the_cell_muB": 2.0, "highest_filled_and_lowest_empty_level_on_the_mesh_from_the_vacuum_eV": [-4.53, -3.65], "binding_within_the_cluster_lifted_off_and_frozen_eV": 4.07, "binding_of_that_frozen_cluster_to_the_slab_eV": 2.67, "distance_to_its_periodic_image_ang": 12.3, "atoms_from_its_middle_ang": ["Ir 0.22 -0.13 1.09", "Ir -0.22 0.13 -1.09"], "nearest_slab_atoms_ang": ["O 0.54 -0.55 -2.96", "O -1.04 1.36 -2.80", "Al 1.84 0.51 -2.30", "O -2.01 -0.99 -2.88", "Al -0.86 -0.08 -4.15", "O 1.59 2.09 -2.91"]}}, "states_in_HSE06+D3(BJ)": {"flat": {"moment_of_the_cell_muB": 4.0, "highest_filled_and_lowest_empty_level_on_the_mesh_from_the_vacuum_eV": [-5.46, -3.53]}, "heaped": {"moment_of_the_cell_muB": 2.0, "highest_filled_and_lowest_empty_level_on_the_mesh_from_the_vacuum_eV": [-4.94, -2.94]}, "clean slab": {"band_edges_from_the_vacuum_on_a_3x3_mesh_through_Gamma_eV": [-7.36, -1.19]}, "D3's_part_of_heaped_less_flat_which_can_jump_with_coordination_eV": 0.15}, "lone_adatom": {"binding_against_the_free_atom_eV": {"r²SCAN+rVV10": 2.21, "PBEsol": 2.52, "rev-vdW-DF2": 2.34, "HSE06+D3(BJ)": 2.04}, "in_r²SCAN+rVV10": {"each_atom's_nearest_in_the_slab_ang": ["O 1.99"], "heights_over_the_clean_slab's_highest_atom_but_H_ang": [1.67], "largest_move_of_a_slab_atom_but_H_ang": 0.46, "bader_charge_e": -0.22, "atoms'_Hirshfeld_moments_muB": [0.9], "moment_of_the_cell_muB": 1.0, "highest_filled_and_lowest_empty_level_on_the_mesh_from_the_vacuum_eV": [-4.8, -3.17]}}, "free_atom's_unpaired_electrons": {"r²SCAN+rVV10": 3.0, "PBEsol": 3.0, "rev-vdW-DF2": 3.0, "HSE06+D3(BJ)": 3.0}, "bulk_metal_cohesive_energy_eV": {"r²SCAN+rVV10": 7.58, "PBEsol": 8.38, "rev-vdW-DF2": 7.71}, "clean_slab_in_r²SCAN+rVV10": {"band_edges_from_the_vacuum_on_a_3x3_mesh_through_Gamma_eV": [-6.64, -1.28]}, "run_times": ["relaxations with a learned potential, and not DFT, 6 runs (141 to 142 atoms): 1 to 13 s each on one shared H100.", "search for a cluster's structures on the learned potential PET-MAD-S v1.6.0, 2 runs (141 to 142 atoms): 393 to 929 s each on 8 vCPUs (AMD EPYC).", "search for a cluster's structures on the learned potential PET-OMat-S v1.0.0, 2 runs (141 to 142 atoms): 173 to 866 s each on 8 vCPUs (AMD EPYC, Intel Xeon).", "r²SCAN+rVV10 points of a first look at a cluster, in the DFT code, 11 runs (141 to 142 atoms): 224 to 781 s each on 8 vCPUs (AMD EPYC, Intel Xeon).", "r²SCAN+rVV10 points of a first look at a cluster (first steps chosen on PET-MAD-S v1.6.0, corrected to them), in the DFT code, 5 runs (141 to 142 atoms): 323 to 418 s each on 8 vCPUs (AMD EPYC).", "r²SCAN+rVV10 points of a first look at a cluster (first steps chosen on PET-OMat-S v1.0.0, corrected to them), in the DFT code, 8 runs (141 to 142 atoms): 257 to 816 s each on 8 vCPUs (AMD EPYC, Intel Xeon).", "r²SCAN+rVV10 points that relax a cluster (first steps chosen on PET-OMat-S v1.0.0, corrected to them), in the DFT code, 5 runs (141 to 142 atoms): 329 to 3,231 s each on 8 vCPUs (Intel Xeon).", "r²SCAN+rVV10 points that relax a cluster, in the DFT code, 5 runs (141 to 142 atoms): 98 to 935 s each on 8 vCPUs (AMD EPYC, Intel Xeon).", "r²SCAN+rVV10 points that relax a cluster (first steps chosen on PET-MAD-S v1.6.0, corrected to them), in the DFT code, 2 runs (141 to 142 atoms): 136 to 556 s each on 8 vCPUs (AMD EPYC, Intel Xeon).", "r²SCAN+rVV10 points that relax a cluster, with the search for lower states (first steps chosen on PET-OMat-S v1.0.0, corrected to them), in the DFT code (142 atoms): 1,330 s on 16 vCPUs (Intel Xeon).", "r²SCAN+rVV10 points that relax a cluster, with the search for lower states, in the DFT code, 2 runs (141 to 142 atoms): 512 to 1,235 s each on 16 vCPUs (AMD EPYC, Intel Xeon).", "PBEsol points that relax a cluster, with the search for lower states (first steps chosen on PET-OMat-S v1.0.0, corrected to them), in the DFT code (142 atoms): 631 s on 16 vCPUs (AMD EPYC).", "rev-vdW-DF2 points that relax a cluster, with the search for lower states (first steps chosen on PET-OMat-S v1.0.0, corrected to them), in the DFT code (142 atoms): 816 s on 16 vCPUs (Intel Xeon).", "HSE06+D3(BJ) single point of a cluster on its slab, with the search for lower states, in the DFT code, 3 runs (141 to 142 atoms): 61 to 188 s each on one H200.", "r²SCAN+rVV10 single points of a cluster lifted off its slab, with the search for lower states, in the DFT code, 2 runs (2 atoms): 90 to 152 s each on 8 vCPUs (AMD EPYC).", "PBEsol points that relax a cluster, with the search for lower states, in the DFT code (142 atoms): 384 s on 16 vCPUs (Intel Xeon).", "rev-vdW-DF2 points that relax a cluster, with the search for lower states, in the DFT code (142 atoms): 335 s on 16 vCPUs (AMD EPYC).", "r²SCAN+rVV10 relaxation of a clean slab (140 atoms): 141 s on 16 vCPUs (AMD EPYC).", "test of whether clusters break a slab's bonds, on the learned potential PET-MAD-S v1.6.0 (144 atoms): 338 s on 4 vCPUs (AMD EPYC).", "test of whether clusters break a slab's bonds, on the learned potential PET-OMat-S v1.0.0 (144 atoms): 254 s on 4 vCPUs (AMD EPYC).", "drawing of a cluster's random starts, 14 runs (141 to 146 atoms): 2 to 3 s each on 4 vCPUs (AMD EPYC).", "r²SCAN+rVV10 points that relax a cluster, with the search for lower states (first steps chosen on PET-MAD-S v1.6.0, corrected to them), in the DFT code (141 atoms): 1,182 s on 16 vCPUs (Intel Xeon).", "PBEsol relaxation of a clean slab, 2 runs (140 atoms): 16 to 102 s each on 16 vCPUs (AMD EPYC).", "PBEsol points that relax a cluster, with the search for lower states (first steps chosen on PET-MAD-S v1.6.0, corrected to them), in the DFT code (141 atoms): 195 s on 16 vCPUs (AMD EPYC).", "rev-vdW-DF2 relaxation of a clean slab, 2 runs (140 atoms): 31 to 101 s each on 16 vCPUs (AMD EPYC).", "rev-vdW-DF2 points that relax a cluster, with the search for lower states (first steps chosen on PET-MAD-S v1.6.0, corrected to them), in the DFT code (141 atoms): 565 s on 16 vCPUs (Intel Xeon).", "r²SCAN+rVV10 single point of a clean slab, with the search for lower states, in the DFT code (140 atoms): 116 s on 16 vCPUs (AMD EPYC).", "r²SCAN+rVV10 states of a free atom in the DFT code (1 atoms): 242 s on 8 vCPUs (AMD EPYC).", "r²SCAN+rVV10 relaxation of a bulk metal in the DFT code (1 atoms): 12 s on 8 vCPUs (AMD EPYC).", "r²SCAN+rVV10 single point of a clean slab, for its band edges, in the DFT code (140 atoms): 9 s on one H200.", "PBEsol single point of a clean slab, with the search for lower states, in the DFT code (140 atoms): 68 s on 16 vCPUs (AMD EPYC).", "PBEsol states of a free atom in the DFT code (1 atoms): 33 s on 8 vCPUs (AMD EPYC).", "PBEsol relaxation of a bulk metal in the DFT code (1 atoms): 8 s on 8 vCPUs (AMD EPYC).", "rev-vdW-DF2 single point of a clean slab, with the search for lower states, in the DFT code (140 atoms): 81 s on 16 vCPUs (AMD EPYC).", "rev-vdW-DF2 states of a free atom in the DFT code (1 atoms): 81 s on 8 vCPUs (AMD EPYC).", "rev-vdW-DF2 relaxation of a bulk metal in the DFT code (1 atoms): 10 s on 8 vCPUs (AMD EPYC).", "HSE06+D3(BJ) single point of a clean slab, with the search for lower states, in the DFT code (140 atoms): 42 s on one H200.", "HSE06+D3(BJ) states of a free atom in the DFT code (1 atoms): 86 s on 8 vCPUs (AMD EPYC).", "HSE06+D3(BJ) single point of a clean slab, for its band edges, in the DFT code (140 atoms): 13 s on one H200."]}